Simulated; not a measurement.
{"material": "I4/mmm NbPd₃(001) on P-4m2 AlGaAs₂(001) [zincblende (100)]", "family": "metals on semiconductors and insulators", "design": {"substrate": "AlGaAs2", "film": "NbPd3", "fit": 1}, "method": "One abrupt interface between two stoichiometric slabs in vacuum, at 0 K, with the film strained to the substrate. Indices are on the axes of each space group's standard setting. Each crystal was relaxed beforehand in r²SCAN+rVV10 in VASP. The learned potential PET-MAD ranked its faces and endings, and with D3 chose the arrangement, and but for magnetic metals and some other magnets set the film's thinning and inner displacements and each slab's far face, which DFT holds as they are. r²SCAN+rVV10 in our DFT code (PAW, 480 eV, dipole correction) relaxed up to 6 Å on each side of the interface, and the same atoms of each slab alone, for up to three pairs of endings. The values are those of the pair with the highest work of separation less the cost of its two cuts, which is the potential's less what the bare slabs gain in DFT. Band edges are those of the unstrained bulk crystals in HSE06, plus any spin–orbit shift from r²SCAN in VASP, lined up by the atoms' potentials in each slab's middle, and followed to the interface along any field there.", "check_against_measurements": {"summary": "The barriers were compared with published measurements on 249 pairs, whatever face was measured and with a pair's two barriers related by its measured gap, and were 0.45 eV off for electrons and 0.53 for holes (root mean square), with the largest misses on wide gaps. Their differences between two substrates under one metal beat predicting none, though for electrons only narrowly without the gaps of over 5 eV, but those between two metals on one substrate didn't: they were 0.44 eV off against 0.38, though 70% of those measured at 0.2 eV or more had the right sign. The works were compared with those of 62 pairs, mostly from liquid drops on ceramics or glass and then raised by 28% (the median by which the solid metals' calculated surface energies exceed their liquids' measured surface tensions), and were 0.76 J/m² too high on average, most of all on nitrides, SiC and diamond, and their differences were worse than predicting none (1.04 against 0.54 J/m²). The dipole is unchecked. Where two metals' barriers were calculated to differ by 0.65 eV or more, the measured difference was typically a third of that, so a ranking of metals is the calculation's, and may not hold in real contacts. The 25 electron barriers that were calculated at 0.6 eV or less, with 1.5 eV or more for holes, were 0.5 eV too low on average. About a fifth of the library was added after this comparison: most of its magnets, ordered alloys and semimetals, every crystal of over 24 atoms, and those with Pr, Nd or a noble gas. Eleven electron barriers with those metals, seven of them Cr's, were then 0.77 eV off, or 0.43 without Cr on BN, which was 2.2 eV too low. Three more were stopped unfinished.", "properties": {"electron barrier": {"bar": "missed, with an error in a change of substrate of 0.63 eV, against a bar of 0.40 and 1.31 for predicting no change", "least_change_taken_as_resolved": "0.65 eV"}, "hole barrier": {"bar": "missed, with an error in a change of substrate of 0.80 eV, against a bar of 0.40 and 1.71 for predicting no change", "least_change_taken_as_resolved": "0.8 eV"}}, "failed": {"a barrier's change between two metals on one substrate": "an error of 0.44 eV, against a bar of 0.40 and 0.38 for predicting no change", "work of separation": "an error in a change of 1.04 J/m², against a bar of 0.45 and 0.54 for predicting no change"}}, "warnings": ["Under this face, AlGaAs₂'s ordered cell has planes with unlike shares of Ga and Al, where a random alloy's are alike. So its bare levels and the values belong to this ordering and ending, and needn't be the alloy's.", "AlGaAs₂ is a small ordered cell, which stands for a crystal whose mixed atoms are usually disordered. Its gap and band edges may differ from a random one's by a few tenths of an eV.", "Nothing tests how far the two crystals would react in time, or whether this interface could be grown. Other faces, endings or oxygen contents can give very different values."], "caution": "Some of these results are doubtful; see the notes after them.", "substrate": {"formula": "AlGaAs2", "space_group": "P-4m2", "lattice_lengths_A": [3.996, 3.996, 5.672], "face": "(001)", "cells_in_the_ending": 2, "outer_planes_before_relaxing": "Ga, As₂ at 1.4 Å, Al₂ at 2.8 Å", "on_the_relaxed_bare_face": "each element's outermost atom lies at a depth of 0.0 Å for Ga, 0.1 Å for As and 1.6 Å for Al", "hse06_gap_eV": 1.75, "r2scan_rvv10_gap_without_spin_orbit_coupling_eV": 1.46, "spin_orbit_coupling_included": true, "bare_ionisation_energy_eV": 5.21, "bare_electron_affinity_eV": 3.46}, "film": {"formula": "NbPd3", "space_group": "I4/mmm", "lattice_lengths_A": [3.896, 3.896, 7.995], "face": "(001)", "cells_in_the_ending": 1, "outer_planes_before_relaxing": "NbPd, Pd₂ at 2.0 Å", "on_the_relaxed_bare_face": "each element's outermost atom lies at a depth of 0.0 Å for Pd and 0.0 Å for Nb", "note": "The lattice lengths are the unstrained crystal's, and the bare levels the strained film's.", "bare_work_function_eV": 4.74}, "fit": "2 cells of NbPd₃(001) on 2 of AlGaAs₂(001), with [1-10] along [110], in 31.9 Å² and 56 atoms; the film is strained by +2.6% and +2.6% in the plane and −2.6% along its normal", "values": {"electron_barrier_eV": 1.23, "hole_barrier_eV": 0.52, "work_of_separation_J_per_m2": 2.67, "shortest_distance_across_A": 2.59, "interface_dipole_eV": 0.06}, "standard_errors": {}, "definitions": {"electron_barrier_eV": "The substrate's conduction edge less the Fermi level.", "hole_barrier_eV": "The Fermi level less the substrate's valence edge.", "work_of_separation_J_per_m2": "The energy to part the interface into two relaxed slabs, with the film still strained.", "shortest_distance_across_A": "The shortest distance between an atom of the substrate and one of the film.", "interface_dipole_eV": "How far joining raises the film's levels against the substrate's, from where a common vacuum level puts them."}, "search": ["the learned potential PET-MAD, with D3's dispersion, relaxed 32 placings of 2 pairs of endings, and has a work of separation of 2.75 J/m² for this one", "AlGaAs₂(001) is made neutral by a partly filled outer plane, and ends, before relaxing and in 2 cells of its face, in Ga, As₂ at 1.4 Å, Al₂ at 2.8 Å", "NbPd₃ ends, before relaxing and in one cell of its face, in NbPd, Pd₂ at 2.0 Å", "AlGaAs₂'s indices are on its ordered cell's axes, and its (001) is the (100) face of its parent zincblende"], "other_endings": ["in the same DFT with NbPd₃ ending in Pd₂, NbPd at 2.0 Å, which ranks 0.72 J/m² behind: electron barrier 1.43 eV, hole barrier 0.32 eV, dipole −0.51 eV and work of separation 1.95 J/m², with a bare work function of 4.38 eV for NbPd₃ and Pd–As nearest across (its joined cell's furthest atom, of Ga, moved 0.54 Å; less sure, for a rearranged bare slab)"], "bonding": "shortest distance across 2.59 Å (Pd–Ga, the film's atom first); contacts within 1.17 times their covalent radii and 0.7 Å of both atoms' shortest: Pd–Ga 6.3 per nm² at 2.59 Å, Nb–As 6.3 per nm² at 2.62 Å, Nb–Ga 6.3 per nm² at 2.72 Å", "structure": {"cell_A": [[3.996, 3.996, 0.0], [-3.996, 3.996, 0.0], [0.0, 0.0, 46.08]], "symbols": "Ga As As Al Al As As Ga Ga As As Al Al As As Ga Ga As As Al Al As As Ga Ga As As Al Al As As Ga Pd Pd Nb Pd Pd Pd Nb Pd Pd Pd Nb Pd Pd Pd Nb Pd Pd Pd Nb Pd Pd Pd Nb Pd", "substrate_atoms": 32, "positions_from_the_learned_potential_A": [[4.0, 4.0, 6.96], [0.0, 5.71, 7.01], [-0.0, 2.28, 7.01], [-2.0, 5.99, 8.5], [2.0, 5.99, 8.5], [2.0, 3.99, 9.94], [-2.0, 3.99, 9.94], [0.0, 0.0, 11.35], [0.0, 4.0, 11.35], [0.0, 5.99, 12.77], [0.0, 2.0, 12.77], [2.0, 2.0, 14.19], [-2.0, 2.0, 14.19], [2.0, 4.0, 15.6], [-2.0, 4.0, 15.6], [0.0, 0.0, 17.02], [0.0, 4.0, 17.02], [0.0, 5.99, 18.45], [0.0, 2.0, 18.45], [2.0, 2.0, 19.86], [-2.0, 2.0, 19.86], [2.0, 4.0, 21.28], [-2.0, 4.0, 21.28], [-0.0, 0.0, 22.71], [-0.0, 4.0, 22.68], [-0.0, 5.97, 24.11], [-0.0, 2.03, 24.11], [2.0, 2.0, 25.52], [-2.0, 2.0, 25.52], [2.26, 4.0, 26.94], [-2.27, 4.0, 26.94], [-0.01, 4.0, 27.89], [1.99, 2.0, 39.12], [3.99, 4.0, 39.12], [1.99, 4.0, 37.34], [-0.01, 6.0, 37.31], [3.99, 4.0, 35.35], [1.99, 2.0, 35.35], [-0.01, 5.97, 33.42], [1.98, 4.0, 33.41], [1.99, 2.0, 31.46], [3.99, 4.0, 31.51], [2.14, 4.0, 29.54], [-0.01, 6.0, 29.51], [1.99, 6.0, 39.12], [-0.01, 4.0, 39.12], [-2.0, 4.0, 37.34], [-0.01, 2.0, 37.31], [-0.01, 4.0, 35.35], [1.99, 5.99, 35.35], [-0.01, 2.03, 33.42], [-2.0, 4.0, 33.41], [1.99, 6.0, 31.46], [-0.01, 4.0, 31.44], [-2.16, 4.0, 29.54], [-0.01, 2.0, 29.51]], "relaxed_positions_A": [[4.0, 4.0, 6.96], [0.0, 5.71, 7.01], [-0.0, 2.28, 7.01], [-2.0, 5.99, 8.5], [2.0, 5.99, 8.5], [2.0, 3.99, 9.94], [-2.0, 3.99, 9.94], [0.0, 0.0, 11.35], [0.0, 4.0, 11.35], [0.0, 5.99, 12.77], [0.0, 2.0, 12.77], [2.0, 2.0, 14.19], [-2.0, 2.0, 14.19], [2.0, 4.0, 15.6], [-2.0, 4.0, 15.6], [0.0, 0.0, 17.02], [0.0, 4.0, 17.02], [0.0, 5.99, 18.45], [0.0, 2.0, 18.45], [2.0, 2.0, 19.86], [-2.0, 2.0, 19.86], [2.0, 4.0, 21.28], [-2.0, 4.0, 21.28], [-0.0, 0.0, 22.7], [-0.0, 4.0, 22.68], [-0.0, 5.97, 24.1], [-0.0, 2.02, 24.1], [2.0, 2.0, 25.53], [-2.0, 2.0, 25.53], [2.25, 4.0, 26.93], [-2.26, 4.0, 26.93], [-0.0, 4.0, 27.89], [1.99, 2.0, 39.12], [3.99, 4.0, 39.12], [1.99, 4.0, 37.34], [-0.01, 6.0, 37.31], [3.99, 4.0, 35.35], [1.99, 2.0, 35.35], [-0.01, 5.98, 33.44], [1.99, 4.0, 33.42], [1.99, 2.0, 31.49], [3.99, 4.0, 31.52], [2.15, 4.0, 29.55], [-0.01, 5.96, 29.58], [1.99, 6.0, 39.12], [-0.01, 4.0, 39.12], [-2.0, 4.0, 37.34], [-0.01, 2.0, 37.31], [-0.01, 4.0, 35.35], [1.99, 5.99, 35.35], [-0.01, 2.01, 33.44], [-2.0, 4.0, 33.42], [1.99, 5.99, 31.49], [-0.01, 4.0, 31.5], [-2.16, 4.0, 29.55], [-0.01, 2.03, 29.58]], "largest_force_eV_per_A": 0.015}, "notes_on_the_results": {"known_limit": "Against measurements of liquid metals on crystals with a gap, this method's works of separation did worse than predicting no change. They are those of ideal, clean faces, and can be many times the measured ones, above all on diamond, SiC and nitrides. ", "warnings": ["AlGaAs₂'s bare levels, and so the dipole, are those of its partly filled plane, and may be far from a real surface's. So may the line-up, where the crystals hardly bond.", "Alone, the slab of AlGaAs₂ has rearranged, moving an atom of Ga by 1.2 Å. Its bare levels are that slab's, and the work is measured against it."]}, "run_times": ["structure search with the learned potential PET-MAD and D3 (56 atoms): 244 s on 16 vCPUs (AMD EPYC).", "r²SCAN+rVV10 potentials and edges of a bulk crystal in our DFT code (4 atoms): 7 s on 16 vCPUs (Intel Xeon).", "HSE06 band edges of a bulk crystal in our DFT code (4 atoms): 9 s on 16 vCPUs (AMD EPYC).", "r²SCAN+rVV10 relaxation of a slab in our DFT code, 5 runs (24 to 56 atoms): 32 to 136 s each on 16 vCPUs (AMD EPYC, Intel Xeon).", "r²SCAN+rVV10 single point of a slab in our DFT code, 5 runs (24 to 56 atoms): 20 to 171 s each on 16 vCPUs (AMD EPYC)."]}